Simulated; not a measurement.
{"property": "energy of a planar fault", "host": "GaSb", "host_structure": "zinc-blende", "fault": "antiphase boundary on (1 1 2)", "series": ["The antiphase boundary on (1 1 2) in zinc-blende crystals", "Planar faults in zinc-blende GaSb"], "definition": "The energy is the excess over the perfect crystal, for each unit of the fault's area. The two elements change places across the boundary, so that as built like atoms bond, as many of each. The cell's two boundaries aren't equivalent, and the energy is their mean.", "method": "r²SCAN, with plane waves and PAW, in a periodic cell of 96 atoms with no vacuum, and two boundaries in its 60 Å. The learned potential PET-MAD relaxed 4 shaken starts, and 4 in cells doubled in the plane. r²SCAN relaxed the ideal structure, the potential's lowest and a shake of the best, with the atoms and the cell's third vector free. No atom was added or removed. The plane waves faded out smoothly about a cutoff of 360 eV, with Gaussian smearing of 0.01 eV, and energies are taken to zero width. It was relaxed on 6×3×1 k-points, and its energy is on 11×5×1. The DFT code's search for lower electronic states ran on each final structure, and included magnetic ones. HSE06, PBEsol and LDA repeated it as single points on r²SCAN's structures, at 300, 300 and 300 eV. The structures were scaled by 0.997 for PBEsol and 0.986 for LDA, which brings the pure host to that functional's own volume. HSE06 took the coarser mesh, and its energies add r²SCAN's change from that to the finer one. There is no spin–orbit coupling, and no vibration or temperature. Neighbours are listed out to 3.24 Å, or to 1.22 times the nearest one's distance if that is more.", "known_errors": "Boundaries of this sort haven't been checked against measurements. Cells half as long again moved 14 faults' energies by 1.2 mJ/m² (0.5%) on average, and at most by 9 (2.5%). A search with about three times the starts changed none of 19 boundaries drawn at random.", "doubts": ["Some of these results are doubtful; see the notes after them."], "fault_energy_mJ_per_m2": {"r2SCAN": 303, "HSE06": 326, "PBEsol": 259, "LDA": 268}, "agreement": "The methods agree on the sign. They span 67, or 23% of their mean size.", "at_the_fault_r2SCAN": {"energy_for_each_cell_of_the_plane_meV": 870.9, "area_of_that_cell_ang2": 46.06, "on_the_coarser_mesh_mJ_per_m2": 304, "expansion_along_the_normal_ang": 0.014, "nearest_inequivalent_atoms": [{"element": "Sb", "height_ang": -3.13, "neighbours_ang": "1 Ga at 2.633, 1 Ga at 2.650, 2 Ga at 2.660", "bader_charge_e": -0.37}, {"element": "Sb", "height_ang": -3.07, "neighbours_ang": "1 Ga at 2.636, 2 Ga at 2.651, 1 Ga at 2.692", "bader_charge_e": -0.37}, {"element": "Sb", "height_ang": -1.95, "neighbours_ang": "1 Ga at 2.655, 2 Ga at 2.669, 1 Sb at 2.834", "bader_charge_e": -0.26}, {"element": "Sb", "height_ang": -1.9, "neighbours_ang": "1 Ga at 2.644, 2 Ga at 2.663, 1 Ga at 2.673", "bader_charge_e": -0.4}, {"element": "Ga", "height_ang": -1.87, "neighbours_ang": "3 Sb at 2.656, 1 Sb at 2.662", "bader_charge_e": 0.36}, {"element": "Ga", "height_ang": -1.82, "neighbours_ang": "1 Ga at 2.442, 2 Sb at 2.660, 1 Sb at 2.673", "bader_charge_e": 0.29}, {"element": "Sb", "height_ang": -0.74, "neighbours_ang": "1 Ga at 2.702, 1 Ga at 2.719, 2 Sb at 2.856", "bader_charge_e": -0.14}, {"element": "Sb", "height_ang": -0.7, "neighbours_ang": "2 Ga at 2.657, 1 Ga at 2.714, 1 Sb at 2.834", "bader_charge_e": -0.24}, {"element": "Ga", "height_ang": -0.51, "neighbours_ang": "1 Ga at 2.442, 2 Sb at 2.663, 1 Sb at 2.719", "bader_charge_e": 0.27}, {"element": "Ga", "height_ang": -0.46, "neighbours_ang": "2 Ga at 2.422, 1 Sb at 2.692, 1 Sb at 2.714", "bader_charge_e": 0.17}]}, "starts_on_the_coarser_mesh_r2SCAN": [{"start": "the ideal structure", "atoms": 96, "energy_mJ_per_m2": 304, "sideways_move_from_the_ideal_ang": 0.11, "ended": "as the one given"}, {"start": "the potential's lowest", "atoms": 96, "energy_mJ_per_m2": 304, "sideways_move_from_the_ideal_ang": 0.1}, {"start": "a shake of the best", "atoms": 96, "energy_mJ_per_m2": 304, "sideways_move_from_the_ideal_ang": 0.11}], "perfect_crystal_r2SCAN": {"space_group": "F-43m (216)", "unstrained_cell_to_which_the_indices_refer": {"a_ang": 6.132, "b_ang": 6.132, "c_ang": 6.132, "alpha": 90.0, "beta": 90.0, "gamma": 90.0}, "bulk_modulus_at_fixed_shape_and_sites_GPa": 54, "unstrained_gap_eV": 0.42, "atoms": [{"element": "Ga", "neighbours_ang": "4 Sb at 2.655", "bader_charge_e": 0.38}, {"element": "Sb", "neighbours_ang": "4 Ga at 2.655", "bader_charge_e": -0.38}]}, "structure_r2SCAN": {"space_group": "P2_1/m (11)", "cell_ang": [[4.336, 0.0, 0.0], [0.0, 10.622, 0.0], [0.0, 0.071, 60.114]], "atoms_ang": ["Ga 2.168 7.009 0.607", "Sb 2.168 4.354 0.599", "Ga 0.000 3.469 1.852", "Sb 0.000 0.814 1.853", "Ga 2.168 -0.071 3.106", "Sb 2.168 7.896 3.110", "Ga 0.000 7.010 4.362", "Sb 0.000 4.356 4.354", "Ga 2.168 3.472 5.607", "Sb 2.168 0.816 5.608", "Ga 0.000 -0.066 6.862", "Sb 0.000 7.900 6.865", "Ga 2.168 7.005 8.113", "Sb 2.168 4.353 8.110", "Ga 0.000 3.477 9.367", "Sb 0.000 0.820 9.362", "Ga 2.168 -0.046 10.626", "Sb 2.168 7.914 10.618", "Ga 0.000 6.946 11.811", "Sb 0.000 4.314 11.881", "Ga 2.168 3.511 13.197", "Sb 2.168 0.840 13.117", "Ga 0.000 0.150 14.502", "Sb 0.000 8.064 14.271", "Sb 2.168 6.949 15.758", "Ga 2.168 4.240 15.528", "Sb 0.000 3.551 16.912", "Ga 0.000 0.879 16.832", "Sb 2.168 0.076 18.148", "Ga 2.168 8.066 18.219", "Sb 0.000 7.098 19.411", "Ga 0.000 4.436 19.403", "Sb 2.168 3.571 20.667", "Ga 2.168 0.913 20.662", "Sb 0.000 0.037 21.919", "Ga 0.000 8.007 21.917", "Sb 2.168 7.112 23.164", "Ga 2.168 4.457 23.167", "Sb 0.000 3.574 24.421", "Ga 0.000 0.918 24.422", "Sb 2.168 0.035 25.675", "Ga 2.168 8.002 25.667", "Sb 0.000 7.116 26.920", "Ga 0.000 4.461 26.923", "Sb 2.168 3.576 28.176", "Ga 2.168 0.921 28.177", "Sb 0.000 0.037 29.430", "Ga 0.000 8.003 29.422", "Sb 2.168 7.119 30.674", "Ga 2.168 4.464 30.677", "Sb 0.000 3.579 31.931", "Ga 0.000 0.924 31.932", "Sb 2.168 0.039 33.185", "Ga 2.168 8.005 33.176", "Sb 0.000 7.122 34.429", "Ga 0.000 4.467 34.432", "Sb 2.168 3.580 35.684", "Ga 2.168 0.925 35.688", "Sb 0.000 0.040 36.943", "Ga 0.000 8.004 36.931", "Sb 2.168 7.127 38.185", "Ga 2.168 4.475 38.182", "Sb 0.000 3.581 39.436", "Ga 0.000 0.925 39.448", "Sb 2.168 0.025 40.695", "Ga 2.168 7.978 40.698", "Sb 0.000 7.179 41.997", "Ga 0.000 4.544 41.913", "Sb 2.168 3.562 43.121", "Ga 2.168 0.908 43.206", "Sb 0.000 -0.096 44.368", "Ga 0.000 7.823 44.611", "Ga 2.168 7.260 45.532", "Sb 2.168 4.557 45.774", "Ga 0.000 3.553 46.937", "Sb 0.000 0.899 47.022", "Ga 2.168 -0.083 48.230", "Sb 2.168 7.904 48.146", "Ga 0.000 7.105 49.445", "Sb 0.000 4.436 49.448", "Ga 2.168 3.536 50.695", "Sb 2.168 0.880 50.706", "Ga 0.000 -0.014 51.961", "Sb 0.000 7.956 51.957", "Ga 2.168 7.079 53.211", "Sb 2.168 4.421 53.200", "Ga 0.000 3.537 54.455", "Sb 0.000 0.882 54.459", "Ga 2.168 -0.006 55.711", "Sb 2.168 7.961 55.714", "Ga 0.000 7.078 56.967", "Sb 0.000 4.423 56.958", "Ga 2.168 3.538 58.211", "Sb 2.168 0.882 58.212", "Ga 0.000 -0.002 59.465", "Sb 0.000 7.964 59.468"]}, "notes_on_the_results": {"doubts": ["The two unlike boundaries charge each other, so that in r²SCAN an electron's potential energy changes by about 0.2 eV from one to the other. So the energy depends on their spacing, and no band edges are given, as the cell's aren't a lone boundary's."]}, "run_times": ["r²SCAN relaxation of the perfect crystal, in the DFT code (2 atoms): 9 s on 8 vCPUs (AMD EPYC).", "a search of a boundary's structures on the learned potential PET-MAD (96 atoms): 72 s on 16 vCPUs (Intel Xeon).", "r²SCAN relaxation of a fault, with single points of it and of the perfect crystal, in the DFT code (96 atoms): 13,931 s on 16 vCPUs (Intel Xeon).", "HSE06 single points on r²SCAN's structures, in the DFT code (96 atoms): 3,377 s on 32 vCPUs (Intel Xeon).", "PBEsol search for the perfect crystal's volume, in the DFT code (2 atoms): 5 s on 8 vCPUs (AMD EPYC).", "PBEsol single points on r²SCAN's structures, in the DFT code, 2 runs (96 atoms): 198 to 442 s each on 16 vCPUs (Intel Xeon, Intel Xeon 6975P-C).", "LDA search for the perfect crystal's volume, in the DFT code (2 atoms): 4 s on 8 vCPUs (AMD EPYC).", "LDA single points on r²SCAN's structures, in the DFT code, 2 runs (96 atoms): 345 to 373 s each on 16 vCPUs (Intel Xeon).", "TASK single points on r²SCAN's structures, in the DFT code, 2 runs (96 atoms): 463 to 2,433 s each on 32 vCPUs (AMD EPYC 9755)."]}